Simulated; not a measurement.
{"formula": "Zr2Ni3In5", "space_group": "Cmc2_1", "property": "orbital make-up of the electronic states", "method": {"name": "r²SCAN, with Löwdin's projections of the states", "program": "our DFT code", "known_error": "In our tests on 61 crystals, our DFT code and VASP agreed within 0.05 eV on a centre and 1 point on a share nine times in ten, but another choice of orbitals often changes a share by 10 to 60% of itself, and typically moves a centre by 0.1 eV, or by 0.3 for an early metal's d and 0.7 for a metal's p."}, "notes": ["Our DFT code projects the states on free atoms' orbitals, made orthogonal by Löwdin's method, and our own script averages over energy, so counts and shares are approximate.", "A shell's centre is the mean energy of the middle 80% of its filled states, over all its element's atoms, and its marks are the means around their 10% and 90% points. Its count includes its share of the bonds, so a formally empty shell has one too.", "Energies are from the Fermi level, and states are counted down to −12 eV, or −17 for Zr 4d, In 5s and In 5p. A shell may have gaps between its marks, so its centre is a mean and needn't be a level. Weight in a distant band can pull a mark far out, and the centre too.", "Densities of states are of both spins, and are converged to about 5%, except beside narrow peaks and in dips. Those at the Fermi level are averaged over about 0.1 eV, so beside a steep edge they take in its tail.", "The rest of the states lies in shells that aren't named, such as most elements' outer s, or in no orbital, as between the atoms. Most metals' empty p shells aren't projected on, so their neighbours' counts and shares take in part of that weight.", "These states are calculated without spin–orbit coupling, which would split In 5p."], "values": {"filled_shells": {"Zr 4d": {"electrons_per_atom": 3.1, "centre_eV": -2.02, "lower_mark_eV": -5.3, "upper_mark_eV": -0.4}, "Ni 3d": {"electrons_per_atom": 8.9, "centre_eV": -1.87, "lower_mark_eV": -2.9, "upper_mark_eV": -1.0}, "In 5s": {"electrons_per_atom": 1.1, "centre_eV": -6.12, "lower_mark_eV": -8.9, "upper_mark_eV": -2.4}, "In 5p": {"electrons_per_atom": 2.3, "centre_eV": -3.27, "lower_mark_eV": -7.3, "upper_mark_eV": -0.7}}, "states_at_the_fermi_level_per_eV_per_atom": 0.42, "mean_states_per_eV_per_atom_in_ranges_from_the_fermi_level": {"−1.5 to 0 eV": 0.78, "−0.3 to 0 eV": 0.44, "0 to 0.3 eV": 0.46, "0 to 1.5 eV": 0.54}, "shares_at_the_fermi_level_percent": {"Zr 4d": 39, "In 5p": 27, "Ni 3d": 25, "In 5s": 3, "the rest": 6}, "states_at_the_fermi_level_per_eV_per_atom_of_its_element": {"Zr 4d": 0.81, "Ni 3d": 0.35, "In 5s": 0.028, "In 5p": 0.22}}, "structure": {"cell": {"a": 4.222, "b": 25.482, "c": 6.832}, "sites": [["Zr", "4a", 0, 0.0249, 0], ["Zr", "4a", 0, 0.3294, 0.0623], ["Ni", "4a", 0, 0.1074, 0.7544], ["Ni", "4a", 0, 0.275, 0.5667], ["Ni", "4a", 0, 0.4553, 0.7672], ["In", "4a", 0, 0.0954, 0.3718], ["In", "4a", 0, 0.2062, 0.8508], ["In", "4a", 0, 0.21, 0.2769], ["In", "4a", 0, 0.378, 0.5165], ["In", "4a", 0, 0.4496, 0.1622]], "relaxed_in": "r²SCAN", "starting_structure": "a guess, made by putting other elements into a known structure and scaling its cell"}, "ground_state": {"method": "r²SCAN", "program": "our DFT code", "energy_above_hull_meV_per_atom": 66, "magnetic_order": "none"}, "notes_on_the_results": {"notes": ["Within 1.5 eV of the Fermi level the density of states, per eV and atom and averaged over about 0.1 eV, is highest (1.34) at the lower end of that range. Within 1.5 eV of the Fermi level it is lowest (0.32) at +0.55 eV."]}, "run_times": {"this_property": ["Our DFT code, r²SCAN single point with density of states (20 atoms, 405 k-points, 2,560-point k-mesh for the density of states): 11 min on 16 vCPUs (Intel Xeon)."]}}